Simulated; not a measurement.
{"subject": "Segregation of S to the Σ19 (331)[1-10] symmetric tilt boundary of Cu (fcc)", "series": ["Guests at the Σ19 (331)[1-10] symmetric tilt boundary of Cu (fcc), in which the guest changes", "S at the grain boundaries of Cu (fcc), in which the boundary changes", "S at the Σ19 (331)[1-10] symmetric tilt boundary of fcc metals, in which the host changes"], "method": "Plane-wave PAW r²SCAN, at a cutoff of 450 eV, with no spin–orbit coupling, zero-point energy or entropy. The periodic cell has 224 sites and one guest for every 1.11 nm² of the boundary, 10.1 Å from its images. Its size is fixed, and its second boundary, whose atoms are held, is 11.7 Å away. The learned potential PET-MAD proposed forms at the boundary from 66 starts. r²SCAN relaxed 7 of those forms, mostly the likeliest to be lowest. The perfect crystal, in a cell of 108 sites, was searched likewise. The starts had the guest both on sites and in holes, and an atom that it replaces goes to the perfect crystal. A guest beside a vacancy wasn't tried, and a large one may lie lower there. Relaxations ran to 0.015 eV/Å, looser than the program's default, on 4 k-points with a Gaussian smearing of 0.25 eV. Each energy is a single point on 24 k-points, at a smearing of 0.15 eV, with a search for lower electronic states, extrapolated to no smearing. In those the program solves a few k-points and interpolates to the rest, which isn't its default, and the search's trials take a coarser mesh. The other cells' meshes are about as dense. The other methods are such single points on r²SCAN's lowest structures, scaled to their own volume of Cu: PBEsol (360 eV, lengths × 0.9964) and RPBE (360 eV, lengths × 1.0269). Neighbours are an element's atoms up to 1.25 times as far as its nearest. A segregation energy is a form's energy less that of the guest's lowest form in the perfect crystal, so a negative one means that the boundary binds it. Whether the guest would dissolve or precipitate isn't tested.", "known_errors": "In our tests on 14 cases in metals, twice the area moved the lowest segregation energy by 0.04 eV on average (6% of the mean size, and at most 0.20 eV), and the change in the work of separation by 0.05 eV on average (5% of the mean size, and at most 0.39 eV). Harder searches on other potentials found a form over 0.05 eV lower, in the bulk or at the boundary, in none of 40 random cases, and on the faces in 1 of 40.", "lab_check": "This sort missed its lab check, of segregation energies in metals. Differences between guests' enthalpies in one metal were off by 0.43 eV, or 139% of their measured size. The median of three of our higher-energy boundaries stood for a polycrystal. Ours is the lowest site's energy at 0 K, while a measurement is made hot, and averages over many sites.", "clean_boundary": {"method": "r²SCAN", "crystal": "fcc", "sigma": 19, "disorientation_deg": 26.53, "energy_J_m2": 0.893, "excess_volume_A": 0.22, "work_of_separation_J_m2": 2.73, "roomiest_hole_radius_A": 2.01, "roomiest_hole_radius_in_the_bulk_A": 1.79, "repeat_in_coincidence_cells": 2, "found_by": "A search of 4,883 trials on interatomic potentials, ranked by the learned PET-MAD, varied the grains' slide, the boundary's number of atoms and its repeat, at the crystal's composition. r²SCAN relaxed the lowest candidates, and this is the lowest of those that ended soundly, or the simplest that ties with it. Another form lies within 3% of its energy."}, "in_the_perfect_crystal": [{"form": "in place of Cu", "r²SCAN": {"site_without_the_guest": {"neighbours": "12 Cu at a mean 2.53 Å", "Voronoi_volume_A3": 11.4}, "guest_to_neighbours_A": {"Cu": [2.55, 2.55, 2.55, 2.56, 2.56, 2.56, 2.56, 2.56, 2.57, 2.57, 2.57, 2.57]}, "guest_Voronoi_volume_A3": 11.9, "largest_move_of_the_host_A": 0.04, "guest_Bader_charge_e": -0.75}}, {"form": "interstitial", "r²SCAN": {"nearest_site_of_the_clean_cell_A": 1.5, "guest_to_neighbours_A": {"Cu": [2.08, 2.12, 2.13, 2.14, 2.16, 2.23]}, "guest_Voronoi_volume_A3": 9.6, "largest_move_of_the_host_A": 0.58, "guest_Bader_charge_e": -0.8, "above_the_lowest_eV": 1.96}}], "at_the_boundary": [{"form": "interstitial, on the plane", "such_places_per_nm2": 7.18, "r²SCAN": {"nearest_site_of_the_clean_cell_A": 1.94, "guest_to_neighbours_A": {"Cu": [2.19, 2.24, 2.24, 2.26, 2.27, 2.27, 2.4, 2.41]}, "guest_Voronoi_volume_A3": 10.3, "largest_move_of_the_host_A": 0.26, "guest_Bader_charge_e": -0.82, "segregation_energy_eV": -0.66}}, {"form": "in place of Cu, 0.9 Å from the plane", "such_places_per_nm2": 7.18, "r²SCAN": {"site_without_the_guest": {"neighbours": "10 Cu at a mean 2.48 Å", "Voronoi_volume_A3": 11.9}, "guest_to_neighbours_A": {"Cu": [2.4, 2.41, 2.42, 2.42, 2.43, 2.5, 2.53, 2.55, 2.56, 2.63]}, "guest_Voronoi_volume_A3": 12.0, "largest_move_of_the_host_A": 0.11, "guest_Bader_charge_e": -0.78, "segregation_energy_eV": -0.65}}, {"form": "in place of Cu, on the plane", "such_places_per_nm2": 7.18, "r²SCAN": {"site_without_the_guest": {"neighbours": "11 Cu at a mean 2.56 Å", "Voronoi_volume_A3": 12.4}, "guest_to_neighbours_A": {"Cu": [2.34, 2.42, 2.42, 2.51, 2.52, 2.53, 2.56, 2.56, 2.75]}, "guest_Voronoi_volume_A3": 12.7, "largest_move_of_the_host_A": 0.18, "guest_Bader_charge_e": -0.74, "segregation_energy_eV": -0.64}}, {"form": "in place of Cu, 1.7 Å from the plane (the roomiest site)", "such_places_per_nm2": 7.18, "r²SCAN": {"site_without_the_guest": {"neighbours": "10 Cu at a mean 2.51 Å", "Voronoi_volume_A3": 12.4}, "guest_to_neighbours_A": {"Cu": [2.35, 2.42, 2.52, 2.52, 2.53, 2.53, 2.56, 2.57, 2.57, 2.58]}, "guest_Voronoi_volume_A3": 12.5, "largest_move_of_the_host_A": 0.11, "guest_Bader_charge_e": -0.76, "segregation_energy_eV": -0.6}}, {"form": "in place of Cu, 1.1 Å from the plane", "such_places_per_nm2": 7.18, "r²SCAN": {"site_without_the_guest": {"neighbours": "11 Cu at a mean 2.47 Å", "Voronoi_volume_A3": 11.2}, "guest_to_neighbours_A": {"Cu": [2.37, 2.38, 2.38, 2.38, 2.5, 2.54, 2.55, 2.56, 2.6, 2.72, 2.74]}, "guest_Voronoi_volume_A3": 11.8, "largest_move_of_the_host_A": 0.08, "guest_Bader_charge_e": -0.77, "segregation_energy_eV": -0.46}}, {"form": "in place of Cu, 1.8 Å from the plane", "such_places_per_nm2": 7.18, "r²SCAN": {"site_without_the_guest": {"neighbours": "11 Cu at a mean 2.51 Å", "Voronoi_volume_A3": 11.7}, "guest_to_neighbours_A": {"Cu": [2.38, 2.38, 2.41, 2.42, 2.5, 2.5, 2.58, 2.58, 2.82, 2.83, 2.83]}, "guest_Voronoi_volume_A3": 12.4, "largest_move_of_the_host_A": 0.09, "guest_Bader_charge_e": -0.76, "segregation_energy_eV": -0.44}}, {"form": "in place of Cu, 2.7 Å from the plane (the tightest site)", "such_places_per_nm2": 7.18, "r²SCAN": {"site_without_the_guest": {"neighbours": "12 Cu at a mean 2.51 Å", "Voronoi_volume_A3": 11.1}, "guest_to_neighbours_A": {"Cu": [2.43, 2.43, 2.44, 2.44, 2.46, 2.48, 2.49, 2.57, 2.57, 2.58, 2.58, 2.95]}, "guest_Voronoi_volume_A3": 11.3, "largest_move_of_the_host_A": 0.14, "guest_Bader_charge_e": -0.76, "segregation_energy_eV": -0.04}}], "lowest_form": {"segregation_energy_eV": {"r²SCAN": -0.66, "PBEsol": -0.63, "RPBE": -0.56}, "agreement": "The methods agree on the sign. In r²SCAN, PBEsol and RPBE the boundary binds the guest. They span 0.10 eV, or 15% of the largest."}, "cohesion": {"method": "The cell is parted at the weakest cut that was found for the clean boundary (others may be as weak) by 13 Å of vacuum, with a dipole correction, and relaxed. The change in the work of separation is the guest's energy on the faces less that in its lowest form at the boundary (Rice and Wang's measure), so a positive one strengthens it and a negative one embrittles it. This is ideal brittle parting, with no plasticity, and it matters only as far as the guest gathers there. r²SCAN relaxed 4 of the potential's forms on the faces.", "lab_check": "This sort passed its lab check, of the sign of a guest's effect on cohesion in metals. Most of those measurements are loose, and the size of the change is unchecked.", "with_the_guest_in_its_lowest_form_on_or_just_under_either_face": {"form": "added, 0.7 Å beyond the outermost plane of a face", "r²SCAN": {"guest_to_neighbours_A": {"Cu": [2.31, 2.31, 2.37, 2.41, 2.41]}, "largest_move_of_the_host_A": 0.14, "guest_Bader_charge_e": -0.75, "change_in_work_function_eV": 0.11, "segregation_energy_eV": -2.52}, "change_in_work_of_separation_eV_per_guest": {"r²SCAN": -1.86, "PBEsol": -1.69, "RPBE": -1.61}, "at_this_coverage": {"r²SCAN": {"J_m2": -0.27, "percent_of_the_clean_work": -9.8}}, "agreement": "The methods agree on the sign. In r²SCAN, PBEsol and RPBE it lowers the work of separation of the boundary. They span 0.25 eV, or 13% of the largest."}, "with_the_guest_left_where_that_cut_finds_it": "the same form"}, "structure": {"about": "The lowest form at the boundary, relaxed in r²SCAN, in Å, from the guest outwards. The boundary is normal to z.", "cell": [[10.113, 0.0, 0.0], [5.057, 11.021, 0.0], [0.0, 0.0, 23.415]], "atoms": "S 0.00 0.00 0.00; Cu 0.01 -0.36 2.16; Cu -1.36 -0.17 -1.77; Cu 1.37 -0.16 -1.77; Cu 0.01 2.02 -1.00; Cu -1.36 -1.81 0.17; Cu 1.38 -1.80 0.17; Cu -1.29 1.65 1.16; Cu 1.31 1.65 1.16; Cu -2.55 -0.36 1.95; Cu 2.57 -0.37 1.95; Cu 0.01 -2.34 -2.28; Cu -2.54 1.94 -0.97; Cu 2.55 1.94 -0.97; Cu 0.01 1.21 -3.39; Cu 0.01 -3.62 1.25; Cu -1.27 -2.29 2.87; Cu 1.29 -2.29 2.87; Cu -1.27 1.22 3.56; Cu 1.29 1.22 3.57; Cu -1.27 3.87 0.10; Cu 1.28 3.87 0.10; Cu -2.54 -2.32 -2.21; Cu 2.55 -2.32 -2.21; Cu -3.81 -0.13 -1.59; Cu 3.82 -0.13 -1.59; Cu 0.01 3.29 2.56; Cu -3.81 -1.74 0.19; Cu 3.83 -1.74 0.19; Cu -3.79 1.56 1.08; Cu 3.81 1.56 1.08; Cu -1.26 -4.04 -0.79; Cu 1.26 -4.04 -0.79; Cu -1.26 -0.89 -4.06; Cu 1.27 -0.89 -4.06; Cu -1.27 3.23 -2.63; Cu 1.28 3.23 -2.63; Cu -2.54 1.22 -3.38; Cu 2.55 1.22 -3.38; Cu 0.01 -0.84 4.50; Cu -2.53 -3.64 1.25; Cu 2.54 -3.64 1.25; Cu -2.53 3.27 2.52; Cu 2.55 3.27 2.52; Cu -2.52 -0.81 4.43; Cu 2.53 -0.81 4.44; Cu -3.79 -2.27 2.85; Cu 3.81 -2.27 2.85; Cu -3.79 1.20 3.50; Cu 3.81 1.20 3.50; Cu 0.00 5.09 -1.66; Cu 3.80 3.83 0.10; Cu -5.05 -0.37 1.90; Cu 5.06 1.92 -0.96; Cu -3.78 -0.89 -3.97; Cu -1.26 -4.36 -3.23; Cu 3.80 -0.89 -3.97; Cu 1.27 -4.36 -3.23; Cu -3.79 -4.04 -0.79; Cu 0.01 -4.29 3.64; Cu 3.81 3.23 -2.61; Cu 0.01 -2.91 -4.82; Cu 0.01 2.64 5.12; Cu 0.01 0.62 -5.75; Cu -1.26 2.67 -5.04; Cu 1.27 2.67 -5.04; Cu -1.26 5.39 1.93; Cu 1.27 5.39 1.93; Cu -2.53 5.10 -1.66; Cu 2.54 5.10 -1.66; Cu -5.05 -2.29 -2.17; Cu -1.26 -2.84 5.31; Cu 1.28 -2.84 5.31; Cu -2.53 -2.91 -4.80; Cu 2.54 -2.91 -4.80; Cu -2.52 -4.29 3.65; Cu 2.54 -4.29 3.65; Cu 5.06 1.21 -3.35; Cu -1.26 0.62 6.03; Cu 1.28 0.62 6.03; Cu 0.01 4.69 -4.18; Cu -2.53 2.64 5.11; Cu 2.55 2.64 5.11; Cu -2.52 0.61 -5.74; Cu 2.54 0.61 -5.74; Cu -5.05 -3.64 1.25; Cu -1.26 4.66 4.31; Cu 1.27 4.65 4.31; Cu 5.06 3.27 2.49; Cu -3.79 -4.36 -3.22; Cu -1.26 -1.46 -6.46; Cu 1.27 -1.46 -6.46; Cu -5.05 -0.81 4.42; Cu -2.52 4.69 -4.18; Cu 2.54 4.69 -4.18; Cu -3.79 2.67 -5.03; Cu 3.80 2.67 -5.03; Cu 3.80 5.39 1.91; Cu -3.78 -2.82 5.29; Cu 0.01 -1.39 6.96; Cu -3.78 0.62 6.00; Cu 3.80 0.62 6.00; Cu 5.06 5.10 -1.66; Cu 3.80 4.65 4.29; Cu 6.32 3.83 0.10; Cu -2.52 -1.38 6.94; Cu 2.54 -1.38 6.94; Cu -5.05 -2.90 -4.78; Cu -6.32 -4.04 -0.78; Cu -5.05 -4.29 3.64; Cu 6.32 3.23 -2.61; Cu -3.78 -1.45 -6.42; Cu 3.80 -1.45 -6.42; Cu 5.06 2.63 5.08; Cu -1.26 -4.90 -5.74; Cu 1.27 -4.90 -5.74; Cu 5.06 0.61 -5.71; Cu 0.01 -4.89 6.01; Cu 0.01 4.12 -6.67; Cu 0.01 2.06 7.59; Cu -1.26 2.11 -7.47; Cu 1.27 2.11 -7.47; Cu -1.26 4.08 6.74; Cu 1.27 4.08 6.74; Cu 5.06 4.69 -4.18; Cu 0.01 -3.47 -7.30; Cu 0.01 0.02 -8.10; Cu -2.52 -4.88 6.02; Cu 2.54 -4.88 6.02; Cu -2.52 4.12 -6.67; Cu 2.54 4.12 -6.67; Cu -2.52 2.06 7.58; Cu 2.54 2.05 7.58; Cu -6.31 -4.36 -3.22; Cu -3.79 -4.90 -5.73; Cu -2.52 -3.47 -7.30; Cu 2.54 -3.47 -7.30; Cu -2.52 0.02 -8.10; Cu 2.54 0.02 -8.10; Cu 6.33 5.39 1.91; Cu -1.26 -3.40 7.75; Cu 1.27 -3.40 7.75; Cu -1.26 0.06 8.52; Cu 1.27 0.06 8.52; Cu -3.79 2.11 -7.46; Cu 3.80 2.11 -7.46; Cu -5.05 -1.38 6.93; Cu -6.31 -2.82 5.29; Cu 3.81 4.08 6.73; Cu 6.33 4.65 4.29; Cu -1.26 -2.01 -8.87; Cu 1.27 -2.01 -8.87; Cu -5.05 -4.87 6.02; Cu -3.79 -3.39 7.74; Cu -3.78 0.06 8.51; Cu 3.80 0.06 8.51; Cu 5.06 4.12 -6.67; Cu 5.07 2.05 7.57; Cu -5.05 -3.46 -7.29; Cu 5.06 0.02 -8.08; Cu 0.01 -2.01 9.55; Cu -6.31 -4.90 -5.73; Cu -3.79 -2.00 -8.85; Cu 3.80 -2.00 -8.85; Cu -1.26 3.51 9.15; Cu 1.27 3.51 9.15; Cu 0.01 3.50 -9.27; Cu -1.26 -5.46 -8.24; Cu 1.27 -5.46 -8.24; Cu -1.26 1.35 -9.83; Cu 1.27 1.35 -9.83; Cu 0.01 -5.48 8.38; Cu -2.52 -2.01 9.54; Cu 2.54 -2.01 9.54; Cu 6.32 4.08 6.73; Cu 0.01 1.63 10.08; Cu -2.52 3.50 -9.26; Cu 2.54 3.50 -9.26; Cu -2.52 -5.48 8.38; Cu 2.53 -5.48 8.38; Cu 0.01 -0.67 -10.47; Cu 3.80 3.51 9.14; Cu -2.52 1.63 10.08; Cu 2.54 1.63 10.08; Cu 0.01 -3.88 -9.80; Cu -6.31 -3.39 7.74; Cu -3.79 -5.45 -8.24; Cu -3.78 1.35 -9.83; Cu 3.80 1.35 -9.83; Cu -2.52 -0.67 -10.47; Cu 2.54 -0.67 -10.47; Cu -2.52 -3.88 -9.80; Cu 2.54 -3.88 -9.80; Cu -5.05 -2.01 9.54; Cu -1.26 -0.27 10.93; Cu 1.27 -0.27 10.93; Cu -1.26 -4.16 10.11; Cu 1.27 -4.16 10.11; Cu 5.06 3.50 -9.27; Cu -5.05 -5.48 8.38; Cu 5.07 1.63 10.08; Cu -3.78 -0.27 10.93; Cu 3.80 -0.27 10.93; Cu -3.78 -4.16 10.11; Cu -5.05 -0.67 -10.47; Cu 6.33 3.51 9.14; Cu -5.05 -3.88 -9.80; Cu -6.31 -5.45 -8.24; Cu 0.01 4.84 10.75; Cu -1.26 -2.56 -11.53; Cu 1.27 -2.56 -11.53; Cu -1.26 5.24 -10.64; Cu 1.27 5.24 -10.64; Cu -1.26 2.95 -11.61; Cu 1.27 2.95 -11.61; Cu -2.52 4.84 10.75; Cu 2.54 4.84 10.75; Cu -3.78 -2.56 -11.53; Cu 3.80 -2.56 -11.53; Cu 3.80 5.24 -10.64; Cu 3.80 2.95 -11.61; Cu -6.31 -4.16 10.11; Cu 5.07 4.84 10.75; Cu 6.33 5.24 -10.64; Cu 6.33 2.95 -11.61"}, "run_times": ["relaxations with the learned potential PET-MAD, which propose the guest's sites, 3 runs (108 to 224 atoms): 130 to 530 s each on 16 vCPUs (AMD EPYC).", "r²SCAN relaxation, 4 runs (108 to 109 atoms): 79 to 245 s each on 8 vCPUs (AMD EPYC).", "r²SCAN single point, with a search for lower electronic states, in the DFT code (108 atoms): 354 s on 16 vCPUs (AMD EPYC).", "r²SCAN single point, with a search for lower electronic states, in the DFT code, 3 runs (108 to 224 atoms): 29 to 93 s each on one H200.", "PBEsol stresses of the perfect crystal, for its lattice, in the DFT code (1 atoms): 4 s on 16 vCPUs (AMD EPYC).", "PBEsol single point, with a search for lower electronic states, in the DFT code, 2 runs (108 atoms): 319 to 324 s each on 8 vCPUs (AMD EPYC).", "RPBE stresses of the perfect crystal, for its lattice, in the DFT code (1 atoms): 5 s on 16 vCPUs (AMD EPYC).", "RPBE single point, with a search for lower electronic states, in the DFT code, 2 runs (108 atoms): 350 to 466 s each on 8 vCPUs (AMD EPYC).", "r²SCAN relaxation, 10 runs (224 to 225 atoms): 168 to 956 s each on 16 vCPUs (AMD EPYC, Intel Xeon).", "r²SCAN single point, with a search for lower electronic states, in the DFT code, 8 runs (224 to 225 atoms): 798 to 1,933 s each on 32 vCPUs (AMD EPYC, AMD EPYC 9755, Intel Xeon).", "PBEsol single point, with a search for lower electronic states, in the DFT code (225 atoms): 2,889 s on 32 vCPUs (Intel Xeon).", "PBEsol single point, with a search for lower electronic states, in the DFT code, 2 runs (224 atoms): 33 to 48 s each on one H200.", "RPBE single point, with a search for lower electronic states, in the DFT code (225 atoms): 1,109 s on 32 vCPUs (AMD EPYC 9755).", "RPBE single point, with a search for lower electronic states, in the DFT code, 2 runs (224 atoms): 34 to 49 s each on one H200.", "r²SCAN relaxation, 5 runs (223 to 225 atoms): 180 to 513 s each on 32 vCPUs (AMD EPYC, AMD EPYC 9755, Intel Xeon).", "r²SCAN relaxation (224 atoms): 18 s on one H100.", "r²SCAN single point, with a search for lower electronic states, in the DFT code, 2 runs (225 atoms): 92 to 100 s each on one H100.", "PBEsol single point, with a search for lower electronic states, in the DFT code (225 atoms): 51 s on one H100.", "RPBE single point, with a search for lower electronic states, in the DFT code (225 atoms): 56 s on one H100."]}